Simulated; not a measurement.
{"property": "energy of slip along a plane", "host": "InAs", "host_structure": "wurtzite", "slip": "slip by [0 0 0 1] on (1 0 -1 0)", "series": ["The slip by [0 0 0 1] on (1 0 -1 0) in wurtzite crystals", "Slip in wurtzite InAs"], "definition": "It's the generalised stacking-fault energy: the excess over the perfect crystal, for each unit of area, as the crystal above a plane slips on that below. Its highest value is the unstable fault energy, and isn't a dislocation's Peierls barrier. On the straight path the atoms and the cell relax only along the normal. Its second half mirrors its first. No atom relaxes along the vector, and the plane keeps its smallest cell, so a lower route may exist. Where the plane has unlike gaps between its layers of atoms, the curve is for one of them, which the structure shows.", "method": "r²SCAN, with plane waves and PAW, in a leaning periodic cell of 24 atoms with no vacuum, and one slip plane in its 22 Å. The learned potential PET-MAD mapped 187 shifts, up to 2.5 Å to either side of the straight path. It found no route over 4% lower, and r²SCAN's top fell by under 2% when it was shaken and freed sideways. The plane waves faded out smoothly about a cutoff of 390 eV, with Gaussian smearing of 0.05 eV, and energies are taken to zero width. It was relaxed on 6×4×1 k-points, and its energy is on 11×7×1. The DFT code's search for lower electronic states ran on each final structure, and included magnetic ones. HSE06, PBEsol and LDA repeated the highest points as single points on r²SCAN's structures, at 300, 300 and 300 eV. The structures were scaled by 0.996 for PBEsol and 0.986 for LDA, which brings the pure host to that functional's own volume. HSE06 took the coarser mesh, and its energies add r²SCAN's change from that to the finer one. There is no spin–orbit coupling, and no vibration or temperature. Neighbours are listed out to 3.22 Å, or to 1.22 times the nearest one's distance if that is more.", "known_errors": "The energy of slip hasn't been checked against measurements. Cells half as long again moved six curves' tops by 0.3% on average. A search on a wider grid, with about four times the points, found no lower unbroken path for any of 20 curves drawn at random.", "doubts": ["Some of these results are doubtful; see the notes after them."], "geometry_r2SCAN": {"vector_in_the_printed_cells_ang": [0.0, -7.084, 0.0], "its_length_ang": 7.084, "gap_between_the_atomic_planes_ang": 2.489}, "straight_path": {"highest_energy_mJ_per_m2": {"r2SCAN": 1219, "HSE06": 1285, "PBEsol": 1070, "LDA": 1108}, "agreement": "The methods agree on the sign. They span 215, or 18% of their mean size.", "its_share_of_the_vector": 0.27, "steepest_slope_r2SCAN_GPa": 9.31, "curve_r2SCAN": {"share_of_the_vector": [0.062, 0.125, 0.188, 0.25, 0.27, 0.312, 0.375, 0.438, 0.5], "energy_mJ_per_m2": [98.1, 385, 786, 1139, 1219, 1062, 836, 697, 651], "restoring_stress_GPa": [4.42, 8.3, 9.01, 6.59, 4.44, -5.9, -4.19, -2.12, 0.0], "expansion_along_the_normal_ang": [-0.01, -0.02, 0.08, 0.18, 0.14, 0.01, 0.09, 0.14, 0.16], "gap_on_the_mesh_eV": [1.06, 0.85, 0.5, 0.01, 0.0, 0.0, 0.02, 0.01, 0.0], "shortest_distance_across_the_plane_ang": ["In–As 2.60", "In–As 2.61", "In–As 2.68", "In–As 2.80", "In–As 2.87", "As–As 2.59", "As–As 2.51", "As–As 2.47", "As–As 2.47"]}, "at_the_highest_point_r2SCAN": {"on_the_coarser_mesh_mJ_per_m2": 1217, "nearest_inequivalent_atoms": [{"element": "As", "height_ang": -2.52, "neighbours_ang": "2 In at 2.612, 1 In at 2.653, 1 In at 2.670", "bader_charge_e": -0.8}, {"element": "As", "height_ang": -1.37, "neighbours_ang": "2 In at 2.629, 1 In at 2.652, 1 As at 3.161", "bader_charge_e": -0.72}, {"element": "In", "height_ang": -1.34, "neighbours_ang": "2 As at 2.612, 1 As at 2.652, 1 As at 2.873, 1 In at 3.162", "bader_charge_e": 0.75}, {"element": "As", "height_ang": 1.34, "neighbours_ang": "2 In at 2.627, 1 In at 2.652, 1 In at 2.873, 1 As at 3.161", "bader_charge_e": -0.76}, {"element": "In", "height_ang": 1.37, "neighbours_ang": "2 As at 2.606, 1 As at 2.652, 1 In at 3.162", "bader_charge_e": 0.66}, {"element": "As", "height_ang": 2.53, "neighbours_ang": "2 In at 2.606, 1 In at 2.652, 1 In at 2.661", "bader_charge_e": -0.8}], "cell_ang": [[4.311, 0.0, 0.0], [0.0, 7.085, 0.0], [0.0, -1.913, 22.539]], "atoms_ang": ["In 0.000 -0.009 1.161", "As 0.000 4.423 1.189", "In 2.155 3.533 2.436", "As 2.155 0.881 2.392", "In 2.155 -0.009 4.888", "As 2.155 4.423 4.933", "In 0.000 3.533 6.170", "As 0.000 0.881 6.111", "In 0.000 -0.009 8.624", "As 0.000 4.423 8.687", "In 2.155 3.533 9.864", "As 2.155 0.881 9.839", "In 2.155 5.162 12.574", "As 2.155 2.510 12.548", "In 0.000 1.620 13.757", "As 0.000 -1.032 13.737", "In 0.000 5.162 16.245", "As 0.000 2.510 16.253", "In 2.155 1.620 17.497", "As 2.155 -1.032 17.475", "In 2.155 5.162 19.972", "As 2.155 2.510 19.988", "In 0.000 1.620 21.236", "As 0.000 -1.032 21.205"]}}, "perfect_crystal_r2SCAN": {"space_group": "P6_3mc (186)", "unstrained_cell_to_which_the_indices_refer": {"a_ang": 4.311, "b_ang": 4.311, "c_ang": 7.084, "alpha": 90.0, "beta": 90.0, "gamma": 120.0}, "bulk_modulus_at_fixed_shape_and_sites_GPa": 57, "unstrained_gap_eV": 0.14, "atoms": [{"element": "In", "neighbours_ang": "3 As at 2.643, 1 As at 2.652", "bader_charge_e": 0.86}, {"element": "As", "neighbours_ang": "3 In at 2.643, 1 In at 2.652", "bader_charge_e": -0.85}]}, "notes_on_the_results": {"doubts": ["In HSE06 the DFT code warned of excitonic_instability and gap_may_close. That is a numerical caution on a cell with little or no gap, and not a finding.", "The straight path has a cusp or a jump between two of its points, so its true top may lie between them."]}, "run_times": ["r²SCAN relaxation of the perfect crystal, in the DFT code (4 atoms): 15 s on 8 vCPUs (AMD EPYC).", "a search of paths of slip on the learned potential PET-MAD (12 atoms): 41 s on 16 vCPUs (Intel Xeon).", "r²SCAN single points of the perfect crystal, in the DFT code (24 atoms): 32 s on 8 vCPUs (AMD EPYC).", "r²SCAN relaxations and single points along a slip, in the DFT code, 3 runs (24 atoms): 173 to 1,034 s each on 16 vCPUs (AMD EPYC, Intel Xeon).", "HSE06 single points on r²SCAN's structures, in the DFT code (24 atoms): 588 s on 16 vCPUs (AMD EPYC 9755).", "PBEsol search for the perfect crystal's volume, in the DFT code (4 atoms): 21 s on 8 vCPUs (Intel Xeon).", "PBEsol single points on r²SCAN's structures, in the DFT code (24 atoms): 86 s on 16 vCPUs (AMD EPYC).", "LDA search for the perfect crystal's volume, in the DFT code (4 atoms): 19 s on 8 vCPUs (Intel Xeon).", "LDA single points on r²SCAN's structures, in the DFT code (24 atoms): 85 s on 16 vCPUs (AMD EPYC)."]}